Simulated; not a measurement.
{"material": "R-3m B(10-11) on I-42d CuPN₂(100)", "family": "junctions of semiconductors and insulators", "design": {"substrate": "CuPN2", "film": "B", "fit": 1}, "method": "One abrupt interface between two stoichiometric slabs in vacuum, at 0 K, with the film strained to the substrate. Indices are on the axes of each space group's standard setting. Each crystal was relaxed beforehand in r²SCAN+rVV10 in VASP. The learned potential PET-MAD ranked its faces and endings, and with D3 chose the arrangement, and but for magnetic metals and some other magnets set the film's thinning and inner displacements and each slab's far face, which DFT holds as they are. r²SCAN+rVV10 in our DFT code (PAW, 480 eV, dipole correction) relaxed up to 6 Å on each side of the interface, and the same atoms of each slab alone, for up to three pairs of endings. The values are those of the pair with the highest work of separation less the cost of its two cuts, which is the potential's less what the bare slabs gain in DFT. Band edges are those of the unstrained bulk crystals in HSE06, plus any spin–orbit shift from r²SCAN in VASP, lined up by the atoms' potentials in each slab's middle, and followed to the interface along any field there.", "check_against_measurements": {"summary": "The valence offsets were compared with published measurements on 103 pairs, whatever face was measured, and the conduction offsets on 40, many of them derived from measured gaps. They were 0.91 and 0.93 eV off (root mean square). Half of the valence offsets were within 0.38 eV, but 19 missed by over 1 eV, and the worst by 3.9 eV. Sorted afterwards, those with a face that is said to be made neutral by a partly filled plane, or with a warning of a field, did no better than predicting no change, and those with a gap of over 6 eV were about 1.2 eV off. The work and the dipole are unchecked. About a fifth of the library was added after this comparison: most of its magnets, ordered alloys and semimetals, every crystal of over 24 atoms, and those with Pr, Nd or a noble gas.", "properties": {"valence offset": {"bar": "missed, with a mean error in a change of 0.92 eV, against a bar of 0.35 and 1.76 for predicting no change", "least_change_taken_as_resolved": "0.95 eV"}, "conduction offset": {"bar": "missed, with a mean error in a change of 0.70 eV, against a bar of 0.35 and 1.42 for predicting no change", "least_change_taken_as_resolved": "0.95 eV"}}}, "warnings": ["Nothing tests how far the two crystals would react in time, or whether this interface could be grown. Other faces, endings or oxygen contents can give very different values."], "caution": "Some of these results are doubtful; see the notes after them.", "substrate": {"formula": "CuPN2", "space_group": "I-42d", "lattice_lengths_A": [4.45, 4.45, 7.667], "face": "(100)", "cells_in_the_ending": 1, "outer_planes_before_relaxing": "CuP, N at 0.7 Å, N₂ at 1.1 Å, N at 1.5 Å (the cut goes through a plane of Cu₂P₂, and leaves it partly filled, with CuP)", "on_the_relaxed_bare_face": "each element's outermost atom lies at a depth of 0.0 Å for P, 0.4 Å for Cu and 0.5 Å for N", "hse06_gap_eV": 3.29, "r2scan_rvv10_gap_without_spin_orbit_coupling_eV": 2.12, "spin_orbit_coupling_included": true, "bare_ionisation_energy_eV": 6.38, "bare_electron_affinity_eV": 3.09}, "film": {"formula": "B", "space_group": "R-3m", "lattice_lengths_A": [4.896, 4.896, 12.508], "face": "(10-11)", "cells_in_the_ending": 1, "outer_planes_before_relaxing": "B₂, B₂ at 0.6 Å, B₄ at 1.5 Å, B₂ at 2.4 Å", "note": "The lattice lengths are the unstrained crystal's, and the bare levels the strained film's.", "hse06_gap_eV": 2.05, "r2scan_rvv10_gap_without_spin_orbit_coupling_eV": 1.59, "spin_orbit_coupling_included": false, "bare_ionisation_energy_eV": 5.5, "bare_electron_affinity_eV": 3.45}, "fit": "3 cells of B(10-11) on 2 of CuPN₂(100), with [1-321] along [011], in 68.2 Å² and 272 atoms; the film is strained by +4.4% and +1.1% in the plane and −0.7% along its normal", "values": {"valence_offset_eV": 1.27, "conduction_offset_eV": 0.03, "work_of_separation_J_per_m2": 3.05, "shortest_distance_across_A": 1.53, "interface_dipole_eV": 0.39, "alignment": "between types I and II, as the two conduction edges are nearly level"}, "standard_errors": {"valence_offset_eV": 0.06, "conduction_offset_eV": 0.06, "interface_dipole_eV": 0.06}, "definitions": {"valence_offset_eV": "The film's valence edge less the substrate's.", "conduction_offset_eV": "The film's conduction edge less the substrate's.", "work_of_separation_J_per_m2": "The energy to part the interface into two relaxed slabs, with the film still strained.", "shortest_distance_across_A": "The shortest distance between an atom of the substrate and one of the film.", "interface_dipole_eV": "How far joining raises the film's levels against the substrate's, from where a common vacuum level puts them.", "standard_errors": "Rough allowances for tied endings, a field in a slab, charge in r²SCAN's bands or a semimetal's gap on the k-mesh. They aren't statistical, and leave out the method's own error."}, "search": ["the learned potential PET-MAD, with D3's dispersion, relaxed 32 placings, and has a work of separation of 3.05 J/m² for this one", "CuPN₂ ends, before relaxing and in one cell of its face, in CuP, N at 0.7 Å, N₂ at 1.1 Å, N at 1.5 Å (the cut goes through a plane of Cu₂P₂, and leaves it partly filled, with CuP)", "B ends, before relaxing and in one cell of its face, in B₂, B₂ at 0.6 Å, B₄ at 1.5 Å, B₂ at 2.4 Å"], "other_endings": [], "bonding": "shortest distance across 1.53 Å (B–N, the film's atom first); contacts within 1.17 times their covalent radii and 0.7 Å of both atoms' shortest: B–N 2.9 per nm² at 1.53–1.55 Å, B–P 4.4 per nm² at 1.87–1.99 Å, B–Cu 4.4 per nm² at 1.96–2.10 Å", "structure": {"cell_A": [[4.45, 7.667, 0.0], [-4.45, 7.667, 0.0], [0.0, 0.0, 48.0]], "symbols": "Cu P N N N N Cu Cu P P N N N N Cu Cu P P N N N N Cu Cu P P N N N N Cu Cu P P N N N N Cu Cu P P N N N N Cu Cu P P N N N N Cu Cu P P N N N N Cu P Cu P N N N N Cu Cu P P N N N N Cu Cu P P N N N N Cu Cu P P N N N N Cu Cu P P N N N N Cu Cu P P N N N N Cu Cu P P N N N N Cu Cu P P N N N N Cu P B B B B B B B B B B B B B B B B B B B B B B B B B B B B B B B B B B B B B B B B B B B B B B B B B B B B B B B B B B B B B B B B B B B B B B B B B B B B B B B B B B B B B B B B B B B B B B B B B B B B B B B B B B B B B B B B B B B B B B B B B B B B B B B B B B B B B B B B B B B B B B B B", "substrate_atoms": 128, "positions_from_the_learned_potential_A": [[-0.63, 8.52, 7.89], [0.56, 11.43, 7.26], [-0.6, 10.48, 7.88], [0.88, 5.03, 8.29], [-2.89, 8.45, 8.28], [3.41, 6.77, 8.79], [-1.95, 11.6, 8.61], [0.78, 9.93, 9.24], [-2.24, 7.64, 9.5], [0.06, 13.46, 9.48], [1.16, 6.66, 10.36], [-1.46, 8.62, 10.63], [-0.73, 12.42, 10.51], [1.14, 2.89, 11.0], [0.01, 7.71, 11.67], [2.28, 5.67, 11.69], [-0.0, 11.5, 11.66], [-2.19, 9.59, 11.68], [-1.1, 10.56, 12.46], [0.74, 4.79, 12.8], [-2.96, 8.63, 12.8], [3.34, 6.71, 13.17], [2.22, 3.83, 13.91], [0.0, 9.58, 13.91], [-2.22, 7.67, 13.91], [0.0, 13.42, 13.91], [1.11, 6.71, 14.64], [-1.49, 8.63, 15.02], [-0.74, 12.46, 15.02], [1.11, 2.88, 15.4], [0.0, 7.67, 16.13], [2.22, 5.75, 16.13], [0.0, 11.5, 16.13], [-2.22, 9.58, 16.13], [-1.11, 10.54, 16.87], [0.74, 4.79, 17.25], [-2.96, 8.63, 17.25], [3.34, 6.71, 17.62], [2.22, 3.83, 18.36], [0.0, 9.58, 18.36], [-2.22, 7.67, 18.36], [0.0, 13.42, 18.36], [1.11, 6.71, 19.09], [-1.49, 8.63, 19.47], [-0.74, 12.46, 19.47], [1.12, 2.94, 19.86], [-0.03, 7.67, 20.59], [2.08, 5.61, 20.6], [0.06, 11.49, 20.54], [-2.22, 9.62, 20.6], [-1.04, 10.53, 21.28], [0.63, 4.75, 21.87], [-2.98, 8.7, 21.71], [3.36, 6.64, 21.72], [-2.06, 11.41, 22.73], [0.24, 9.5, 23.32], [-2.23, 7.7, 22.84], [0.05, 13.41, 22.58], [1.29, 6.7, 23.51], [-1.44, 8.6, 23.93], [-0.62, 12.44, 23.65], [1.45, 3.18, 24.3], [2.22, 5.22, 24.65], [-2.15, 9.63, 25.02], [3.82, 8.52, 7.89], [0.56, 3.77, 7.26], [-0.6, 2.81, 7.88], [0.88, 12.7, 8.29], [1.56, 8.45, 8.28], [-1.04, 6.77, 8.79], [-1.95, 3.93, 8.61], [0.78, 2.26, 9.24], [2.21, 7.64, 9.5], [0.06, 5.79, 9.48], [-3.29, 6.66, 10.36], [2.99, 8.62, 10.63], [-0.73, 4.75, 10.51], [1.14, 10.56, 11.0], [0.01, 0.05, 11.67], [-2.17, 5.67, 11.69], [-0.0, 3.83, 11.66], [2.26, 9.59, 11.68], [-1.1, 2.89, 12.46], [0.74, 12.46, 12.8], [1.49, 8.63, 12.8], [-1.11, 6.71, 13.17], [-2.22, 3.83, 13.91], [0.0, 1.92, 13.91], [2.22, 7.67, 13.91], [0.0, 5.75, 13.91], [-3.34, 6.71, 14.64], [2.96, 8.63, 15.02], [-0.74, 4.79, 15.02], [1.11, 10.54, 15.4], [0.0, 0.0, 16.13], [-2.22, 5.75, 16.13], [0.0, 3.83, 16.13], [2.22, 9.58, 16.13], [-1.11, 2.88, 16.87], [0.74, 12.46, 17.25], [1.49, 8.63, 17.25], [-1.11, 6.71, 17.62], [-2.22, 3.83, 18.36], [0.0, 1.92, 18.36], [2.22, 7.67, 18.36], [0.0, 5.75, 18.36], [-3.34, 6.71, 19.09], [2.96, 8.63, 19.47], [-0.74, 4.79, 19.47], [1.13, 10.52, 19.76], [-4.38, 7.77, 20.53], [-2.13, 5.78, 20.61], [-0.05, 3.85, 20.67], [2.23, 9.61, 20.59], [-1.13, 2.86, 21.33], [0.87, 12.46, 21.53], [1.43, 8.63, 21.64], [-1.08, 6.78, 22.06], [-1.91, 3.97, 24.27], [0.12, 2.26, 23.25], [2.3, 7.56, 22.57], [-0.05, 5.89, 23.03], [-3.39, 6.72, 23.41], [3.27, 8.42, 23.51], [-0.83, 5.45, 24.37], [1.54, 10.13, 24.78], [0.32, 13.41, 25.08], [2.94, 9.3, 24.76], [0.52, 10.84, 40.74], [-1.06, 10.84, 40.71], [-0.28, 9.24, 40.31], [-0.28, 7.32, 40.31], [1.22, 9.92, 39.47], [1.22, 11.76, 39.47], [-1.74, 6.62, 39.41], [-1.74, 9.94, 39.41], [-0.24, 7.18, 38.54], [-0.24, 9.39, 38.54], [0.7, 10.84, 38.07], [-1.1, 10.84, 37.96], [-0.73, 8.28, 37.0], [-2.56, 8.28, 36.88], [-1.6, 6.8, 36.4], [-1.6, 9.74, 36.4], [-0.11, 7.39, 35.56], [-0.1, 9.18, 35.56], [1.4, 11.74, 35.48], [1.4, 9.95, 35.48], [-1.56, 9.77, 34.63], [-1.56, 6.83, 34.64], [-0.62, 8.29, 34.13], [-2.42, 8.28, 34.04], [-2.11, 10.85, 33.02], [0.54, 8.28, 32.91], [1.47, 11.92, 32.42], [1.48, 9.74, 32.41], [-1.49, 9.95, 31.57], [-1.48, 6.62, 31.57], [0.03, 9.19, 31.49], [0.02, 7.39, 31.5], [1.52, 9.77, 30.65], [1.51, 11.94, 30.65], [-1.98, 10.86, 30.18], [0.65, 8.3, 30.07], [1.02, 10.87, 29.05], [-0.77, 10.87, 29.01], [0.17, 9.35, 28.61], [0.16, 12.28, 28.35], [1.61, 9.9, 27.67], [1.62, 11.65, 27.47], [-1.29, 6.62, 27.4], [-1.27, 9.84, 27.76], [0.09, 12.09, 26.56], [0.17, 9.07, 26.88], [0.93, 10.5, 26.13], [-0.81, 10.44, 26.22], [-3.93, 8.28, 40.74], [3.39, 8.28, 40.71], [-0.28, 14.35, 40.31], [-0.28, 12.43, 40.31], [-3.23, 7.36, 39.47], [-3.23, 9.2, 39.47], [-1.74, 11.73, 39.41], [2.71, 7.38, 39.41], [-0.24, 12.29, 38.54], [-0.24, 14.5, 38.54], [-3.75, 8.28, 38.07], [3.35, 8.28, 37.96], [-0.73, 13.39, 37.0], [1.89, 5.73, 36.88], [-1.6, 11.92, 36.4], [2.85, 7.19, 36.4], [-0.11, 12.5, 35.56], [-0.1, 14.29, 35.56], [-3.05, 9.19, 35.48], [-3.05, 7.39, 35.48], [2.89, 7.21, 34.63], [-1.56, 11.94, 34.64], [-0.62, 13.4, 34.13], [2.03, 5.73, 34.04], [2.34, 8.29, 33.02], [0.54, 13.39, 32.91], [-2.98, 9.36, 32.42], [-2.97, 7.19, 32.41], [2.96, 7.39, 31.57], [-1.48, 11.73, 31.57], [0.03, 14.3, 31.49], [0.02, 12.5, 31.5], [-2.93, 7.21, 30.65], [-2.94, 9.38, 30.65], [2.47, 8.28, 30.18], [0.67, 13.4, 30.04], [-3.43, 8.24, 29.13], [3.67, 8.25, 29.01], [0.19, 14.51, 28.37], [0.15, 2.09, 28.67], [-2.76, 7.5, 27.54], [-2.82, 9.23, 27.81], [-1.31, 11.62, 27.53], [3.2, 7.48, 27.51], [0.24, 2.38, 26.96], [0.26, 14.72, 26.59], [-3.32, 8.65, 26.26], [3.83, 8.64, 26.27], [0.52, 5.73, 40.74], [-1.06, 5.72, 40.71], [-0.28, 4.13, 40.31], [-0.28, 2.21, 40.31], [1.22, 4.81, 39.47], [1.22, 6.65, 39.47], [2.71, 9.18, 39.41], [-1.74, 4.83, 39.41], [-0.24, 2.07, 38.54], [-0.24, 4.27, 38.54], [0.7, 5.73, 38.07], [-1.1, 5.73, 37.96], [-0.73, 3.17, 37.0], [1.89, 10.84, 36.88], [2.85, 9.36, 36.4], [-1.6, 4.63, 36.4], [-0.11, 2.28, 35.56], [-0.1, 4.07, 35.56], [1.4, 6.63, 35.48], [1.4, 4.84, 35.48], [-1.56, 4.66, 34.63], [2.89, 9.38, 34.64], [-0.62, 3.18, 34.13], [2.03, 10.84, 34.04], [-2.11, 5.74, 33.02], [0.54, 3.17, 32.91], [1.47, 6.8, 32.42], [1.48, 4.63, 32.41], [-1.49, 4.84, 31.57], [2.97, 9.18, 31.57], [0.03, 4.08, 31.49], [0.02, 2.28, 31.5], [1.52, 4.66, 30.65], [1.51, 6.83, 30.65], [-1.98, 5.73, 30.14], [0.64, 3.18, 30.08], [1.04, 5.74, 29.07], [-0.85, 5.73, 28.87], [0.13, 4.34, 28.48], [0.15, 7.12, 28.42], [1.68, 4.82, 27.64], [1.7, 6.63, 27.6], [3.17, 9.28, 27.72], [-1.31, 4.83, 27.39], [0.24, 7.27, 26.68], [0.25, 4.15, 26.76], [1.11, 5.72, 26.27], [-0.54, 5.65, 25.86]], "relaxed_positions_A": [[-0.63, 8.52, 7.89], [0.56, 11.43, 7.26], [-0.6, 10.48, 7.88], [0.88, 5.03, 8.29], [-2.89, 8.45, 8.28], [3.41, 6.77, 8.79], [-1.95, 11.6, 8.61], [0.78, 9.93, 9.24], [-2.24, 7.64, 9.5], [0.06, 13.46, 9.48], [1.16, 6.66, 10.36], [-1.46, 8.62, 10.63], [-0.73, 12.42, 10.51], [1.14, 2.89, 11.0], [0.01, 7.71, 11.67], [2.28, 5.67, 11.69], [-0.0, 11.5, 11.66], [-2.19, 9.59, 11.68], [-1.1, 10.56, 12.46], [0.74, 4.79, 12.8], [-2.96, 8.63, 12.8], [3.34, 6.71, 13.17], [2.22, 3.83, 13.91], [0.0, 9.58, 13.91], [-2.22, 7.67, 13.91], [0.0, 13.42, 13.91], [1.11, 6.71, 14.64], [-1.49, 8.63, 15.02], [-0.74, 12.46, 15.02], [1.11, 2.88, 15.4], [0.0, 7.67, 16.13], [2.22, 5.75, 16.13], [0.0, 11.5, 16.13], [-2.22, 9.58, 16.13], [-1.11, 10.54, 16.87], [0.74, 4.79, 17.25], [-2.96, 8.63, 17.25], [3.34, 6.71, 17.62], [2.22, 3.83, 18.36], [0.0, 9.58, 18.36], [-2.22, 7.67, 18.36], [0.0, 13.42, 18.36], [1.11, 6.71, 19.09], [-1.49, 8.63, 19.47], [-0.74, 12.46, 19.47], [1.11, 2.94, 19.88], [-0.01, 7.62, 20.62], [2.08, 5.59, 20.65], [0.06, 11.5, 20.55], [-2.22, 9.61, 20.59], [-1.04, 10.53, 21.26], [0.59, 4.78, 21.88], [-2.97, 8.69, 21.73], [3.36, 6.65, 21.76], [-1.81, 11.12, 22.9], [0.29, 9.46, 23.46], [-2.24, 7.69, 22.89], [0.03, 13.42, 22.64], [1.27, 6.73, 23.53], [-1.43, 8.6, 23.96], [-0.67, 12.49, 23.74], [1.46, 3.14, 24.33], [2.01, 5.08, 24.61], [-2.12, 9.6, 25.11], [3.82, 8.52, 7.89], [0.56, 3.77, 7.26], [-0.6, 2.81, 7.88], [0.88, 12.7, 8.29], [1.56, 8.45, 8.28], [-1.04, 6.77, 8.79], [-1.95, 3.93, 8.61], [0.78, 2.26, 9.24], [2.21, 7.64, 9.5], [0.06, 5.79, 9.48], [-3.29, 6.66, 10.36], [2.99, 8.62, 10.63], [-0.73, 4.75, 10.51], [1.14, 10.56, 11.0], [0.01, 0.05, 11.67], [-2.17, 5.67, 11.69], [-0.0, 3.83, 11.66], [2.26, 9.59, 11.68], [-1.1, 2.89, 12.46], [0.74, 12.46, 12.8], [1.49, 8.63, 12.8], [-1.11, 6.71, 13.17], [-2.22, 3.83, 13.91], [0.0, 1.92, 13.91], [2.22, 7.67, 13.91], [0.0, 5.75, 13.91], [-3.34, 6.71, 14.64], [2.96, 8.63, 15.02], [-0.74, 4.79, 15.02], [1.11, 10.54, 15.4], [0.0, 0.0, 16.13], [-2.22, 5.75, 16.13], [0.0, 3.83, 16.13], [2.22, 9.58, 16.13], [-1.11, 2.88, 16.87], [0.74, 12.46, 17.25], [1.49, 8.63, 17.25], [-1.11, 6.71, 17.62], [-2.22, 3.83, 18.36], [0.0, 1.92, 18.36], [2.22, 7.67, 18.36], [0.0, 5.75, 18.36], [-3.34, 6.71, 19.09], [2.96, 8.63, 19.47], [-0.74, 4.79, 19.47], [1.14, 10.53, 19.78], [-4.38, 7.79, 20.56], [-2.14, 5.8, 20.64], [-0.05, 3.86, 20.69], [2.23, 9.6, 20.6], [-1.12, 2.85, 21.35], [0.84, 12.47, 21.58], [1.44, 8.63, 21.66], [-1.1, 6.77, 22.09], [-1.82, 3.92, 24.39], [0.13, 2.27, 23.2], [2.3, 7.58, 22.62], [-0.05, 5.88, 23.05], [-3.4, 6.71, 23.46], [3.26, 8.45, 23.56], [-0.81, 5.45, 24.42], [1.55, 10.12, 24.88], [0.24, 13.41, 25.2], [2.96, 9.3, 24.85], [0.57, 10.83, 40.88], [-1.02, 10.83, 40.84], [-0.23, 9.23, 40.44], [-0.23, 7.32, 40.44], [1.27, 9.91, 39.6], [1.27, 11.75, 39.6], [-1.69, 6.62, 39.54], [-1.69, 9.93, 39.54], [-0.19, 7.17, 38.67], [-0.19, 9.38, 38.67], [0.75, 10.83, 38.2], [-1.05, 10.83, 38.09], [-0.68, 8.28, 37.13], [-2.51, 8.28, 37.01], [-1.55, 6.8, 36.53], [-1.55, 9.74, 36.53], [-0.06, 7.39, 35.69], [-0.05, 9.17, 35.69], [1.45, 11.74, 35.61], [1.45, 9.94, 35.61], [-1.51, 9.76, 34.77], [-1.51, 6.82, 34.77], [-0.57, 8.28, 34.27], [-2.38, 8.28, 34.17], [-2.06, 10.84, 33.15], [0.58, 8.28, 33.05], [1.52, 11.91, 32.55], [1.53, 9.74, 32.55], [-1.44, 9.94, 31.7], [-1.43, 6.62, 31.7], [0.08, 9.18, 31.63], [0.07, 7.39, 31.63], [1.57, 9.76, 30.78], [1.56, 11.93, 30.78], [-1.93, 10.86, 30.3], [0.71, 8.29, 30.18], [1.04, 10.88, 29.16], [-0.75, 10.87, 29.12], [0.21, 9.37, 28.71], [0.18, 12.28, 28.44], [1.65, 9.91, 27.77], [1.63, 11.66, 27.57], [-1.26, 6.62, 27.51], [-1.25, 9.85, 27.85], [0.12, 12.08, 26.66], [0.2, 9.09, 26.98], [0.97, 10.52, 26.24], [-0.78, 10.45, 26.31], [-3.88, 8.28, 40.88], [3.43, 8.28, 40.84], [-0.23, 14.35, 40.44], [-0.23, 12.43, 40.44], [-3.18, 7.36, 39.6], [-3.18, 9.2, 39.6], [-1.69, 11.73, 39.54], [2.76, 7.38, 39.54], [-0.19, 12.28, 38.67], [-0.19, 14.49, 38.67], [-3.7, 8.28, 38.2], [3.4, 8.28, 38.09], [-0.68, 13.39, 37.13], [1.94, 5.72, 37.01], [-1.55, 11.91, 36.53], [2.9, 7.18, 36.53], [-0.06, 12.5, 35.69], [-0.05, 14.29, 35.69], [-3.0, 9.18, 35.61], [-3.0, 7.39, 35.61], [2.94, 7.21, 34.77], [-1.51, 11.93, 34.77], [-0.57, 13.4, 34.27], [2.07, 5.72, 34.17], [2.39, 8.29, 33.15], [0.58, 13.39, 33.05], [-2.93, 9.36, 32.55], [-2.92, 7.18, 32.55], [3.01, 7.39, 31.7], [-1.43, 11.73, 31.7], [0.08, 14.29, 31.63], [0.07, 12.5, 31.63], [-2.88, 7.21, 30.78], [-2.89, 9.38, 30.78], [2.52, 8.26, 30.3], [0.72, 13.4, 30.16], [-3.42, 8.22, 29.21], [3.68, 8.24, 29.1], [0.2, 14.49, 28.46], [0.19, 2.06, 28.76], [-2.75, 7.46, 27.64], [-2.78, 9.2, 27.9], [-1.29, 11.63, 27.63], [3.21, 7.46, 27.61], [0.26, 2.35, 27.05], [0.27, 14.7, 26.68], [-3.3, 8.63, 26.35], [3.86, 8.61, 26.35], [0.57, 5.72, 40.88], [-1.02, 5.72, 40.84], [-0.23, 4.12, 40.44], [-0.23, 2.21, 40.44], [1.27, 4.8, 39.6], [1.27, 6.64, 39.6], [2.76, 9.17, 39.54], [-1.69, 4.82, 39.54], [-0.19, 2.06, 38.67], [-0.19, 4.27, 38.67], [0.75, 5.72, 38.2], [-1.05, 5.72, 38.09], [-0.68, 3.17, 37.13], [1.94, 10.83, 37.01], [2.9, 9.36, 36.53], [-1.55, 4.63, 36.53], [-0.06, 2.27, 35.69], [-0.05, 4.06, 35.69], [1.45, 6.63, 35.61], [1.45, 4.83, 35.61], [-1.51, 4.65, 34.77], [2.94, 9.38, 34.77], [-0.57, 3.17, 34.27], [2.07, 10.83, 34.17], [-2.06, 5.73, 33.15], [0.58, 3.17, 33.05], [1.52, 6.8, 32.55], [1.53, 4.63, 32.55], [-1.44, 4.83, 31.7], [3.02, 9.17, 31.7], [0.08, 4.07, 31.63], [0.07, 2.28, 31.63], [1.57, 4.65, 30.78], [1.56, 6.82, 30.78], [-1.94, 5.73, 30.26], [0.71, 3.18, 30.19], [1.06, 5.74, 29.19], [-0.82, 5.74, 28.99], [0.17, 4.34, 28.61], [0.19, 7.13, 28.55], [1.69, 4.82, 27.75], [1.71, 6.62, 27.7], [3.2, 9.27, 27.79], [-1.28, 4.82, 27.51], [0.26, 7.29, 26.79], [0.25, 4.12, 26.89], [1.11, 5.7, 26.4], [-0.51, 5.64, 25.93]], "largest_force_eV_per_A": 0.047}, "notes_on_the_results": {"known_limit": "Our DFT code often warns that a k-mesh, which is shifted off Γ, lacks the crystal's symmetry. For 107 bulk crystals with that warning, the HSE06 gaps were within 0.1 eV of VASP's. Its effect on the slabs is untested. ", "warnings": ["Alone, the slab of CuPN₂ has states deep in its gap, as a face that isn't fully reconstructed does. Its bare levels, the dipole and the work may therefore be far from a real surface's, and so may the line-up where the crystals hardly bond.", "The slab of B carries a field, by which its levels are put 0.40 eV higher at the interface than in its middle. The values are less sure for that.", "Alone, the slab of B has states deep in its gap, as a face that isn't fully reconstructed does. Its bare levels, the dipole and the work may therefore be far from a real surface's, and so may the line-up where the crystals hardly bond.", "The joined cell has next to no gap in r²SCAN, so the offsets depend on how the states there are filled.", "The joined cell has rearranged, moving an atom of Cu in CuPN₂ by 2.0 Å, and another search could end elsewhere.", "Alone, the slab of CuPN₂ has rearranged, moving an atom of Cu by 2.9 Å. Its bare levels are that slab's, and the work is measured against it."]}, "run_times": ["structure search with the learned potential PET-MAD and D3 (272 atoms): 1,248 s on 16 vCPUs (AMD EPYC).", "r²SCAN+rVV10 potentials and edges of a bulk crystal in our DFT code, 2 runs (8 to 12 atoms): 4 to 6 s each on 16 vCPUs (AMD EPYC).", "HSE06 band edges of a bulk crystal in our DFT code, 2 runs (8 to 12 atoms): 7 to 8 s each on 16 vCPUs (AMD EPYC, Intel Xeon).", "r²SCAN+rVV10 relaxation of a slab in our DFT code, 3 runs (128 to 272 atoms): 90 to 1,505 s each on 16 vCPUs (Intel Xeon).", "r²SCAN+rVV10 single point of a slab in our DFT code, 3 runs (128 to 272 atoms): 57 to 731 s each on 16 vCPUs (Intel Xeon)."]}